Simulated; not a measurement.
{"series": "The 180° wall on (010), with the tetragonal pattern kept and the polar layers in register, moving so that each oxygen stays within its own tetrahedron of cations, in Hf₀.₅Zr₀.₅O₂ (ordered, in planes that alternate along c), with N in place of O, with a charge of −1, at (0.25, 0.75, 0.25) of the non-polar parent's cell", "what_changes": "the biaxial strain", "about": "These values are gathered from the members' own records, and the series may have further members that aren't given here. A pair of members is compared in the methods that have both. The methods disagree on it if two put it in opposite orders, each by more than any stated margin, and it's otherwise too close to tell if one is within that margin. Signs are counted likewise. A percentage is null where the mean size is within the margin. Agreement between methods doesn't show that they're right.", "quantities": [{"quantity": "the defect's binding energy to the wall, in eV", "methods_and_checks": ["Plane-wave PAW DFT at 0 K in the DFT code. The structures are r²SCAN+rVV10's, and the other methods are single points on those, scaled to their own lattices. No measured binding energy was found. In cells of 1.5 to 2.25 times the area, those of 54 cases in wurtzites changed on average by 7% of their mean size (one more took another form), three in PbTiO₃ by 27% and nine in HfO₂ by 23%."], "members": [{"member": "−2%", "r²SCAN+rVV10": 0.426, "r²SCAN": 0.43, "PBEsol": 0.436, "LDA": 0.447, "HSE06": 0.467}, {"member": "−1%", "note": "From 3 of its places all or part of the flat wall leant or moved, as it relaxed or in the search for lower forms. At its lowest place the wall is partway through a step. Holding it there costs more for a larger area, so the binding depends on the defects' spacing.", "r²SCAN+rVV10": 0.343, "r²SCAN": 0.299, "PBEsol": 0.383, "LDA": 0.507, "HSE06": 0.37}, {"member": "0%", "note": "At 2 of its places the flat wall was no minimum, and all or part of it moved with no barrier. At its lowest place the wall is partway through a step. Holding it there costs more for a larger area, so the binding depends on the defects' spacing.", "r²SCAN+rVV10": 0.236, "r²SCAN": 0.2, "PBEsol": 0.272, "LDA": 0.375, "HSE06": 0.249}, {"member": "+1%", "note": "At 1 of its places the flat wall was no minimum, and all or part of it moved with no barrier. At its lowest place the wall is partway through a step. Holding it there costs more for a larger area, so the binding depends on the defects' spacing.", "r²SCAN+rVV10": 0.134, "r²SCAN": 0.148, "PBEsol": 0.16, "LDA": 0.238, "HSE06": 0.172}], "agreement": {"margin": 0.02, "all methods": {"on_each_member's_sign": {"agree": 4, "disagree": 0}, "on_each_pair's_order": {"agree": 5, "disagree": 1}}, "r²SCAN against r²SCAN+rVV10": {"on_each_member's_sign": {"agree": 4, "disagree": 0}, "on_each_pair's_order": {"agree": 6, "disagree": 0}, "mean_difference": -0.0155, "mean_absolute_difference_as_percent_of_the_mean_size": 8.6, "mean_absolute_difference_in_changes_between_members_as_percent_of_their_mean_size": 21.8}, "PBEsol against r²SCAN+rVV10": {"on_each_member's_sign": {"agree": 4, "disagree": 0}, "on_each_pair's_order": {"agree": 6, "disagree": 0}, "mean_difference": 0.028, "mean_absolute_difference_as_percent_of_the_mean_size": 9.8, "mean_absolute_difference_in_changes_between_members_as_percent_of_their_mean_size": 10.2}, "LDA against r²SCAN+rVV10": {"on_each_member's_sign": {"agree": 4, "disagree": 0}, "on_each_pair's_order": {"agree": 5, "disagree": 1}, "mean_difference": 0.107, "mean_absolute_difference_as_percent_of_the_mean_size": 37.6, "mean_absolute_difference_in_changes_between_members_as_percent_of_their_mean_size": 47.2}, "HSE06 against r²SCAN+rVV10": {"on_each_member's_sign": {"agree": 4, "disagree": 0}, "on_each_pair's_order": {"agree": 6, "disagree": 0}, "mean_difference": 0.0297, "mean_absolute_difference_as_percent_of_the_mean_size": 10.4, "mean_absolute_difference_in_changes_between_members_as_percent_of_their_mean_size": 9.7}}}, {"quantity": "the highest climb to pass the defect, in the harder direction, less the clean wall's barrier, in eV", "methods_and_checks": ["Plane-wave PAW DFT at 0 K in the DFT code. The structures are r²SCAN+rVV10's, and the other methods are single points on those, scaled to their own lattices. These barriers are for a periodic cell, and none has been checked against a measurement. In AlN eight defects' effects on one changed by 100% of their mean size, on average, in a cell of twice the area."], "members": [{"member": "−2%", "note": "Switching carries the defect along, and a wall that leaves it behind wasn't calculated. The LDA's value may leave out a well halfway through the step.", "r²SCAN+rVV10": 0.494, "r²SCAN": 0.496, "PBEsol": 0.488, "LDA": 0.488, "HSE06": 0.528}, {"member": "−1%", "note": "From 3 of its places all or part of the flat wall leant or moved, as it relaxed or in the search for lower forms. At its lowest place the wall is partway through a step. Holding it there costs more for a larger area, so the binding depends on the defects' spacing. Switching carries the defect along, and a wall that leaves it behind wasn't calculated. The LDA's value may leave out a well halfway through the step.", "r²SCAN+rVV10": 0.386, "r²SCAN": 0.334, "PBEsol": 0.415, "LDA": 0.536, "HSE06": 0.4}, {"member": "0%", "note": "At 2 of its places the flat wall was no minimum, and all or part of it moved with no barrier. At its lowest place the wall is partway through a step. Holding it there costs more for a larger area, so the binding depends on the defects' spacing. Switching carries the defect along, and a wall that leaves it behind wasn't calculated. The LDA's value may leave out a well halfway through the step.", "r²SCAN+rVV10": 0.269, "r²SCAN": 0.226, "PBEsol": 0.296, "LDA": 0.397, "HSE06": 0.275}, {"member": "+1%", "note": "At 1 of its places the flat wall was no minimum, and all or part of it moved with no barrier. At its lowest place the wall is partway through a step. Holding it there costs more for a larger area, so the binding depends on the defects' spacing. Switching carries the defect along, and a wall that leaves it behind wasn't calculated. The LDA's value may leave out a well halfway through the step.", "r²SCAN+rVV10": 0.155, "r²SCAN": 0.162, "PBEsol": 0.176, "LDA": 0.265, "HSE06": 0.185}], "agreement": {"margin": 0.02, "all methods": {"on_each_member's_sign": {"agree": 4, "disagree": 0}, "on_each_pair's_order": {"agree": 5, "disagree": 1}}, "r²SCAN against r²SCAN+rVV10": {"on_each_member's_sign": {"agree": 4, "disagree": 0}, "on_each_pair's_order": {"agree": 6, "disagree": 0}, "mean_difference": -0.0215, "mean_absolute_difference_as_percent_of_the_mean_size": 8.0, "mean_absolute_difference_in_changes_between_members_as_percent_of_their_mean_size": 19.6}, "PBEsol against r²SCAN+rVV10": {"on_each_member's_sign": {"agree": 4, "disagree": 0}, "on_each_pair's_order": {"agree": 6, "disagree": 0}, "mean_difference": 0.0177, "mean_absolute_difference_as_percent_of_the_mean_size": 6.4, "mean_absolute_difference_in_changes_between_members_as_percent_of_their_mean_size": 9.8}, "LDA against r²SCAN+rVV10": {"on_each_member's_sign": {"agree": 4, "disagree": 0}, "on_each_pair's_order": {"agree": 5, "disagree": 1}, "mean_difference": 0.0955, "mean_absolute_difference_as_percent_of_the_mean_size": 30.2, "mean_absolute_difference_in_changes_between_members_as_percent_of_their_mean_size": 42.9}, "HSE06 against r²SCAN+rVV10": {"on_each_member's_sign": {"agree": 4, "disagree": 0}, "on_each_pair's_order": {"agree": 6, "disagree": 0}, "mean_difference": 0.021, "mean_absolute_difference_as_percent_of_the_mean_size": 6.4, "mean_absolute_difference_in_changes_between_members_as_percent_of_their_mean_size": 8.8}}}]}